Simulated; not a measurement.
{"property": "binding of a point defect to a dislocation", "host": "W", "host_structure": "bcc", "dislocation": "⟨100⟩ edge dislocation", "burgers_vector": "⟨100⟩, 3.15 Å long", "line": "⟨011⟩", "glide_plane": "{011}", "defect": "interstitial Cl", "series": ["Interstitials at the ⟨100⟩ edge dislocation in W, by defect", "Interstitial Cl at the dislocations of W, by dislocation", "Interstitial Cl at the ⟨100⟩ edge dislocation in bcc elements, by host"], "definition": "The defect's energy in the perfect crystal less that at its best place found at the core, each over the same cell without it, so that a positive value means attraction. The defect is defined by the atoms added and removed, and may take any shape.", "cell": "A periodic cell of 588 atoms, 8.9 Å long along the line, has two straight dislocations of opposite sign. Each lies 20 Å from the nearest other, and the cell was strained to cancel its mean normal stresses across the line, which leaves shear stresses of up to 0.7 GPa. One dislocation takes the defect.", "method": "Plane-wave PAW DFT in our DFT code, at 0 K, with no vibrations or spin–orbit coupling. Every run has a cutoff of 330 eV (the middle of its fade, and below the program's default for many elements), with our DFT code's larger frozen core for W, and Gaussian smearing of 0.25 eV. PBEsol relaxed the structures, at its own lattice. The values in r²SCAN and RPBE are single points on those, scaled to each one's own volume. Each supercell's energy follows our DFT code's search for lower electronic states, magnetic ones included. The reference is a perfect supercell of 252 atoms with the same length along the line. Forces are under 0.02 eV/Å, with the atoms over 11 Å across the line from the defect held, on a 1×1×2 k-mesh that is shifted by a quarter step. Half-shifted meshes of 2×2×7 and 3×3×7 in the two cells, run from the same moments with no new search, change PBEsol's binding by -0.08 eV, which is added to each method's value. They also decide between places within 0.08 eV.", "search": "At the core the learned potential PET-MAD made 88 relaxations, from unlike hollows and other places and from random leaps. DFT relaxed 3 structures: the lowest of those. The perfect crystal was searched likewise, with 1 in DFT.", "known_errors": "This kind of calculation narrowly missed its check against measurements. r²SCAN gave 9 of 13 bindings within a factor of 1.5 (median error 18%), while H in Al, N in Fe, O in Ta and Ag in Al were 36 to 70% too weak. Differences between like cases had 13 of 16 signs right, but a median error of 53%, where 50% was allowed. That covers only the hosts Al, Fe, Ni, Cu, Ag, Ta and W. In a test with embedded-atom potentials, this cell bound a vacancy 3% more strongly in W and 0% more strongly in Fe than a cell over twice as wide. In 5 DFT repeats, a line at least half as long again changed the binding by 0.015 eV (3%) on average. In 11 random cases, a search twice as wide and from another seed changed none by over 0.03 eV (3%). On nine bindings in Al, Cu, Mo and W, eight of them in smaller cells, r²SCAN in VASP differed by 0.012 eV (2%) on average, and by at most 0.035 eV (9%). On 27 in Al, Nb and Ta it differed by 0.029 eV (4%) on average, and most for Fe, whose moments differed too: by 0.12 eV (14%) in Ta, and by 0.23 eV in Nb, where our DFT code found no binding. In 58 tests of r²SCAN, PBEsol and RPBE on small cells, these settings gave forces within 0.5% of those at 600 eV with the default cores.", "binding_energy_eV": {"PBEsol": 7.83, "r²SCAN": 8.04, "RPBE": 7.53}, "agreement": "All find attraction. They span 0.51 eV, or 7% of their mean size.", "by_place": {"about": "PBEsol's binding at each unlike place that it relaxed, on the relaxations' mesh, plus the finer meshes' change of the best place's binding. So the other rows can be 0.1 eV off.", "columns": ["x from the core's middle (Å)", "y", "the clean site's volume (% over the crystal's)", "nearest atoms", "binding (eV)"], "rows": [[0.8, 0.9, 10.9, "7 W at 2.43–2.82 Å", 7.83], [0.3, 1.5, 14.2, "4 W at 2.32–2.45 Å", 7.63], [0.0, 1.6, 14.3, "4 W at 2.29–2.34 Å", 7.16]]}, "structures_in_PBEsol": {"about": "Of the main states. Atoms are given in Å from the guest, with z along the line, and at the core y normal to {011}. The crystal's nearest neighbours are 2.73 Å apart. An interstitial's clean site is the six nearest atoms of the clean cell. A Löwdin charge depends on its basis, and suits only a comparison of the two places.", "clean_core": {"atoms_unlike_the_crystal's_by_common_neighbour_analysis_in_4.46_ang_of_line": {"other": 10}}, "at_the_core": {"ang_from_the_core's_middle": 1.2, "side": "away from the extra half-plane (stretched)", "clean_site's_Voronoi_volume_percent_over_the_crystal's": 10.9, "nearest_atoms": "7 W at 2.43–2.82 Å", "host_atoms_that_moved_over_0.3_bonds": 2, "Lowdin_charge_e": 0.19, "moment_added_to_the_cell_muB": 0.0, "atoms": ["Cl 0.00 0.00 0.00", "W 0.01 0.11 2.43", "W 0.01 2.26 -0.91", "W 2.39 0.19 -0.77", "W -2.39 0.25 -0.77", "W -1.40 -2.22 -0.73", "W 1.43 -2.27 -0.73", "W 0.01 -2.38 1.51", "W 1.88 2.28 1.52", "W -1.88 2.31 1.51", "W 0.00 0.21 -3.58", "W 0.02 -2.31 -2.93", "W -2.80 -2.00 1.51", "W 2.82 -2.06 1.51"]}, "in_the_perfect_crystal": {"nearest_atoms": "4 W at 2.14–2.17 Å", "host_atoms_that_moved_over_0.3_bonds": 0, "Lowdin_charge_e": 0.62, "moment_added_to_the_cell_muB": 0.0, "atoms": ["Cl 0.00 0.00 0.00", "W -1.90 -0.71 0.67", "W 0.15 2.02 0.72", "W 0.13 -0.73 -2.02", "W 1.99 -0.63 0.60", "W -1.50 1.66 -1.66", "W 0.09 -0.56 2.76", "W 0.09 -2.82 0.53", "W 1.70 1.67 -1.67", "W -3.09 1.70 0.58", "W -3.10 -0.59 -1.70", "W -1.52 1.67 2.82", "W -1.52 -2.83 -1.68", "W 1.72 1.69 2.83", "W 1.71 -2.84 -1.69", "W 3.29 1.71 0.57", "W 3.29 -0.58 -1.71"]}}, "run_times": ["PBEsol relaxation of the host alone in the dipole's cell, with a search for lower electronic states, in our DFT code (588 atoms): 131 s on one H200.", "a search of a defect's sites and shapes, with the learned potential PET-MAD, 2 runs (252 to 588 atoms): 406 to 683 s each on 16 vCPUs (AMD EPYC).", "PBEsol relaxation of the defect in the dipole's cell, with a search for lower electronic states, in our DFT code, 3 runs (589 atoms): 119 to 131 s each on one H100.", "PBEsol relaxation of the host after the guest has left, in the dipole's cell, with a search for lower electronic states, in our DFT code (588 atoms): 128 s on one H100.", "PBEsol single point of the host alone in the dipole's cell, on a finer mesh, in our DFT code (588 atoms): 66 s on one H200.", "PBEsol single point of the defect in the dipole's cell, on a finer mesh, in our DFT code (589 atoms): 72 s on one H100.", "r²SCAN single point of the defect in the dipole's cell, with a search for lower electronic states, in our DFT code (589 atoms): 205 s on one H100.", "r²SCAN single point of the host alone in the dipole's cell, with a search for lower electronic states, in our DFT code (588 atoms): 182 s on one H200.", "RPBE single point of the defect in the dipole's cell, with a search for lower electronic states, in our DFT code (589 atoms): 101 s on one H100.", "RPBE single point of the host alone in the dipole's cell, with a search for lower electronic states, in our DFT code (588 atoms): 100 s on one H200.", "PBEsol relaxation of the host alone in the perfect supercell, with a search for lower electronic states, in our DFT code (252 atoms): 553 s on 16 vCPUs (AMD EPYC).", "PBEsol relaxation of the defect in the perfect supercell, with a search for lower electronic states, in our DFT code (253 atoms): 28 s on one H100.", "PBEsol single point of the host alone in the perfect supercell, on a finer mesh, in our DFT code (252 atoms): 38 s on one H200.", "PBEsol single point of the defect in the perfect supercell, on a finer mesh, in our DFT code (253 atoms): 28 s on one H100.", "r²SCAN single point of the defect in the perfect supercell, with a search for lower electronic states, in our DFT code (253 atoms): 36 s on one H100.", "r²SCAN single point of the host alone in the perfect supercell, with a search for lower electronic states, in our DFT code (252 atoms): 1,137 s on 16 vCPUs (AMD EPYC).", "RPBE single point of the defect in the perfect supercell, with a search for lower electronic states, in our DFT code (253 atoms): 35 s on one H100.", "RPBE single point of the host alone in the perfect supercell, with a search for lower electronic states, in our DFT code (252 atoms): 642 s on 16 vCPUs (AMD EPYC)."]}